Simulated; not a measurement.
{"formula": "Na2BeBr4", "space_group": "Pnma", "property": "orbital make-up of the electronic states", "method": {"name": "r²SCAN+rVV10, with Löwdin's projections of the states", "program": "our DFT code", "known_error": "In our tests on 61 crystals, our DFT code and VASP agreed within 0.05 eV on a centre and 1 point on a share nine times in ten, but another choice of orbitals often changes a share by 10 to 60% of itself, and typically moves a centre by 0.1 eV, or by 0.3 for an early metal's d and 0.7 for a metal's p."}, "notes": ["Our DFT code projects the states on free atoms' orbitals, made orthogonal by Löwdin's method, and our own script averages over energy, so counts and shares are approximate.", "A shell's centre is the mean energy of the middle 80% of its filled states, over all its element's atoms, and its marks are the means around their 10% and 90% points. Its count includes its share of the bonds, so a formally empty shell has one too.", "Energies are from the valence-band top, and states are counted down to −17 eV. A shell may have gaps between its marks, so its centre is a mean and needn't be a level. Weight in a distant band can pull a mark far out, and the centre too.", "The shares of the highest filled and the lowest empty state are means over any states that are degenerate with them. Those within 0.3 eV can differ, since a flatter band nearby can outweigh that state.", "These states are calculated without spin–orbit coupling, which would split Br 4p.", "The remaining notes are on the crystal's structure and ground state.", "The gap of a halide in r²SCAN+rVV10 is typically 25 to 35% too narrow, by our tests."], "caution": "Some of these results are doubtful; see the notes after them.", "structure": {"cell": {"a": 13.906, "b": 8.428, "c": 6.464}, "sites": [["Na", "4a", 0, 0, 0], ["Na", "4c", 0.2297, 0.25, 0.4781], ["Be", "4c", 0.4089, 0.25, 0.8982], ["Br", "4c", 0.0572, 0.25, 0.7253], ["Br", "4c", 0.4095, 0.25, 0.2346], ["Br", "8d", 0.166, 0.5408, 0.2701]], "relaxed_in": "r²SCAN+rVV10", "starting_structure": "a guess, made by putting other elements into another crystal's structure, and relaxing or resizing it with learned potentials"}, "values": {"filled_shells": {"Br 4p": {"electrons_per_atom": 5.5, "centre_eV": -1.14, "lower_mark_eV": -2.8, "upper_mark_eV": -0.2}}, "shares_within_0.3_eV_of_the_valence_band_top_percent": {"Br 4p": 99, "the rest": 1}, "shares_within_0.3_eV_of_the_conduction_band_bottom_percent": {"Br 4p": 3, "the rest": 97}, "shares_of_the_highest_filled_state_percent": {"Br 4p": 100}, "shares_of_the_lowest_empty_state_percent": {"Br 4p": 1, "the rest": 99}}, "ground_state": {"method": "r²SCAN+rVV10", "program": "our DFT code", "energy_above_hull_meV_per_atom": 0, "magnetic_order": "none"}, "notes_on_the_results": {"notes": ["The rest of the states lies in shells that aren't named, such as most elements' outer s, or in no orbital, as between the atoms. At the conduction-band bottom it is so large that the named shells are a poor description. Most metals' empty p shells aren't projected on, so their neighbours' counts and shares take in part of that weight."]}, "run_times": {"this_property": ["Our DFT code, r²SCAN+rVV10 single point with density of states (28 atoms, 36 k-points, 252-point k-mesh for the density of states): 39 s on 16 vCPUs (AMD EPYC)."]}}